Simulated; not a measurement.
{"series": "Pairs of Al on a site of Zr with a defect on a site of Hf in polar Hf0.5Zr0.5O2 with its cations ordered, at the charge -1", "what_changes": "the partner", "about": "These values are gathered from the members' own records, and the series may have further members that aren't given here. A pair of members is compared in the methods that have both. The methods disagree on it if two put it in opposite orders, each by more than any stated margin, and it's otherwise too close to tell if one is within that margin. Signs are counted likewise. A percentage is null where the mean size is within the margin. Agreement between methods doesn't show that they're right.", "quantities": [{"quantity": "the relaxation volume with the Fermi level tied to the valence band's edge, in Å³", "methods_and_checks": ["Plane-wave PAW DFT, from supercells' stresses, with each method on its own lattice. Against measurements, and as a share of their mean size, HSE06 missed the volumes of 12 dopants in Si, Ge, GaAs and diamond by 20% on average, the pressure shifts of 16 levels in Si, Ge, GaAs and InP by 19%, and the traceless dipoles of 6 defects in Si and diamond by 26%, with every clear sign right. Most of those levels' shifts are largely the band's own. No other host was checked, and so no oxide or nitride."], "members": [{"member": "Si on a site of Hf", "HSE06": -5.9, "DD-r²SCAN": -6.3, "r²SCAN": -5.9}, {"member": "Ta on a site of Hf", "HSE06": -5.1, "DD-r²SCAN": -5.0, "r²SCAN": -5.3}, {"member": "Ti on a site of Hf", "HSE06": -4.4, "DD-r²SCAN": -5.0, "r²SCAN": -4.8}, {"member": "W on a site of Hf", "HSE06": -4.8, "DD-r²SCAN": -4.8, "r²SCAN": -4.8}], "agreement": {"margin": 0.7, "all methods": {"on_each_member's_sign": {"agree": 4, "disagree": 0}, "on_each_pair's_order": {"agree": 2, "disagree": 0, "too_close_to_tell": 4}}, "DD-r²SCAN against HSE06": {"on_each_member's_sign": {"agree": 4, "disagree": 0}, "on_each_pair's_order": {"agree": 3, "disagree": 0, "too_close_to_tell": 3}, "mean_difference": -0.225, "mean_absolute_difference_as_percent_of_the_mean_size": 5.4, "mean_absolute_difference_in_changes_between_members_as_percent_of_their_mean_size": 52.1}, "r²SCAN against HSE06": {"on_each_member's_sign": {"agree": 4, "disagree": 0}, "on_each_pair's_order": {"agree": 2, "disagree": 0, "too_close_to_tell": 4}, "mean_difference": -0.15, "mean_absolute_difference_as_percent_of_the_mean_size": 3.0, "mean_absolute_difference_in_changes_between_members_as_percent_of_their_mean_size": 29.2}}}]}